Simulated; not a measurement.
{"formula": "La12Ir6Sn", "space_group": "Im-3", "property": "plasma frequency and Fermi velocity", "method": {"name": "r²SCAN", "program": "The DFT code and BoltzTraP2 26.3.1", "known_error": "In our tests on 28 metals, its plasma frequencies missed the measured ones by 13% in the median and were mostly too high, most of all in the magnets Fe and FeSn, at 1.7 and 2.6 times the measured."}, "notes": ["BoltzTraP2 interpolated the bands from 1087 irreducible k-points. The sums over the Fermi surface are at 300 K, without spin–orbit coupling. The plasma frequency is Drude's, unscreened. All electrons are taken to have one mean free path λ, which isn't calculated. Correlations that make electrons heavier are left out."], "values": {"plasma_frequency_eV": 1.52, "rms_fermi_velocity_1e5_m_per_s": 2.32, "resistivity_times_mean_free_path_1e-16_ohm_m2": 53.8}, "structure": {"cell": {"a": 10.441}, "sites": [["La", "24g", 0, 0.1851, 0.3119], ["Ir", "12e", 0.1331, 0, 0.5], ["Sn", "2a", 0, 0, 0]], "relaxed_in": "r²SCAN", "starting_structure": "a guess, made by putting other elements into a known structure and scaling its cell"}, "ground_state": {"method": "r²SCAN", "program": "dft", "energy_above_hull_meV_per_atom": 65, "magnetic_order": "none"}, "notes_on_the_results": {"notes": ["On their own k-mesh, these sums have 0.49 states per eV and atom at the Fermi level."]}, "run_times": {"this_property": ["r²SCAN single point with band energies, 10 runs (19 atoms, 5×5×5 k-mesh): from 15 s (bands at 11 k-points) to 4.0 min (bands at 543 k-points) on 16 vCPUs (Intel Xeon), summing to 18 min.", "BoltzTraP2, band interpolation and Boltzmann transport, 5 runs (19 atoms): from 2 s (14 bands, 35 irreducible k-points) to 15 s (14 bands, 1,087 irreducible k-points) on 4 vCPUs (AMD EPYC), summing to 28 s.", "Together these used 4.9 vCPU-hours."]}}